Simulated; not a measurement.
{"property": "how strain changes a point defect's energies", "host": "polar Hf0.5Zr0.5O2 with its cations ordered", "formula": "HfZrO4", "defect": "Si on a site of Hf paired with Si on a site of Hf", "symbol": "Si_Hf–Si_Hf", "method": "Plane-wave PAW DFT, in a supercell of 144 sites with one k-point away from Γ, Gaussian smearing of 0.01 eV and no symmetry, at 0 K and without vibrations, dispersion or spin–orbit coupling. Each charge starts from its own lowest site, structure and spin, which a search of many sites, rebonded shapes and random moves had found in r²SCAN and HSE06, without strain and with an older build. HSE06 relaxed the atoms to 0.005 eV/Å without strain, and to 0.01 at each strain of the series. DD-r²SCAN and r²SCAN each moved the atoms again, without strain. Each method has its own lattice and elastic constants, and its cutoff's middle is 510 eV in HSE06, 570 eV in DD-r²SCAN and 570 eV in r²SCAN. DD-r²SCAN is a dielectric-dependent global hybrid on r²SCAN, whose 20.5% of exact exchange is the inverse of r²SCAN's optical permittivity. Each relaxed cell was searched for lower electronic states. A strained one starts from the unstrained structure and magnetic order, so another form may come lower under strain. Dipoles come from the stress less the perfect supercell's, averaged over the defect's own symmetry.", "known_error": "Against measurements, and as a share of their mean size, HSE06 missed the volumes of 12 dopants in Si, Ge, GaAs and diamond by 20% on average, the pressure shifts of 16 levels in Si, Ge, GaAs and InP by 19%, and the traceless dipoles of 6 defects in Si and diamond by 26%, with every clear sign right. Most of those levels' shifts are largely the band's own. No other host was checked, and so no oxide or nitride.", "definitions": "Strain and stress are positive in tension. The conventional cell's a lies along x and its b in the plane of x and y, and tensors are listed as xx, yy, zz, yz, xz and xy. The elastic dipole is minus the formation energy's slope in the strain, with the atoms' chemical potentials fixed. The relaxation volume is that energy's slope in the pressure, where 1 Å³ is 6.24 meV/GPa. It's the crystal's change of volume at a fixed number of sites. An atom's listed neighbours are only its nearest, and may leave out bonds that are over about a tenth longer. Under biaxial strain the crystal is a film on the named plane with a free face, and under uniaxial stress a bar along the named direction with free sides, both by linear elasticity. The values hold only for the printed form and its copies under the host's symmetry. Any form on an unlike site or along an unlike bond wasn't strained, though it can lie close in energy and have slopes of the other sign.", "notes": ["By the search it can also take the charge -2, +1 and +2, at which it wasn't strained.", "At a biaxial strain of +2% in HSE06, the charge 0 may have changed its form, as an atom moved 0.71 Å and its energy is 103 meV lower than the stresses account for."], "host_crystal": {"space_group": "Pc", "a_b_c_Å": {"HSE06": [5.256, 5.046, 5.072], "DD-r²SCAN": [5.242, 5.034, 5.059], "r²SCAN": [5.265, 5.051, 5.078]}, "β_in_HSE06_degrees": 90.2, "volume_per_atom_Å3": {"HSE06": 11.21, "DD-r²SCAN": 11.13, "r²SCAN": 11.25}, "bulk_modulus_GPa": {"HSE06": 215, "DD-r²SCAN": 227, "r²SCAN": 214}, "elastic_constants_in_HSE06_GPa": {"C11": 370, "C12": 141, "C13": 105, "C22": 415, "C23": 132, "C25": 3, "C33": 406, "C35": 3, "C44": 95, "C46": -2, "C55": 88, "C66": 130}, "band_gap_eV": {"HSE06": 5.63, "DD-r²SCAN": 6.36, "r²SCAN": 4.47}, "gap_under_pressure_meV_per_GPa": {"HSE06": 10.9, "DD-r²SCAN": 13.5, "r²SCAN": 13.0}}, "states": [{"charge": 0, "net_spin_μB": 0, "structure_in_HSE06": {"point_group_within_0.1_Å": "1", "in_words": "One Si has 5 O at 1.70 to 1.86 Å, and lies 0.24 Å from a site of Hf, which in the perfect crystal has 7 neighbours at a mean 2.15 Å. One Si has 5 O at 1.71 to 1.85 Å, and lies 0.30 Å from a site of Hf, which in the perfect crystal has 7 neighbours at a mean 2.15 Å. The host's other largest moves are O by 0.79 Å, O by 0.70 Å, O by 0.57 Å and O by 0.48 Å.", "nearest_atoms_Å": ["Si 1.33 1.42 0.04", "Si -1.33 -1.42 -0.04", "O -2.29 -2.66 -0.71", "O 0.37 2.61 -0.71", "O -0.96 -0.36 -1.33", "O 1.73 0.23 -1.21", "O 1.76 2.18 1.57", "O -0.89 -2.06 1.53", "O 0.15 0.40 0.97", "O -2.50 -0.29 0.83", "O 2.86 2.19 -0.67", "O 0.22 -2.23 -0.67", "O -3.38 0.13 -1.58"]}, "Bader_charges_and_volumes_in_HSE06": "Si +3.28 e and 2.9 Å³; Si +3.28 e and 2.9 Å³; the perfect host's Hf +2.78 e and 9.7 Å³; the perfect host's O -1.38 e and 11.9 Å³; the perfect host's Zr +2.74 e and 9.8 Å³", "elastic_dipole_eV": {"HSE06": [3.3, -16.0, -23.6, 0.5, 11.7, 1.4], "DD-r²SCAN": [2.1, -15.8, -24.6, 0.6, 12.2, 1.4], "r²SCAN": [2.7, -14.3, -23.1, 0.7, 11.6, 1.3]}, "relaxation_volume_Å3": {"HSE06": -8.6, "DD-r²SCAN": -9.0, "r²SCAN": -8.5}, "slopes_of_the_formation_energy": {"meV_per_%_of_biaxial_strain": {"(0 0 1)": {"HSE06": -9, "DD-r²SCAN": -10, "r²SCAN": -24}}, "meV_per_%_of_strain_under_uniaxial_stress": {"[1 0 0]": {"HSE06": -119, "DD-r²SCAN": -114, "r²SCAN": -114}}}}], "agreement_of_the_methods": "Each of the defect's volumes and slopes has 3 methods. Of the 3 that aren't close to zero, they agree on every sign, and their range is a median 5% of the largest size.", "series_in_HSE06": {"hydrostatic_pressure": {"volume_change_%": [-1.5, 0.0, 1.5], "pressure_GPa": [3.38, 0.0, -3.06], "band_gap_eV": [5.668, 5.627, 5.598], "charge_0": {"change_in_formation_energy_meV": [-191, 0, 155], "mean_distance_from_Si_to_its_5_nearest_O_Å": [1.775, 1.778, 1.781]}}, "biaxial_strain_on_(0 0 1)": {"strain_%": [-2.0, -1.0, 0.0, 1.0, 2.0], "stress_GPa": [-10.21, -4.89, 0.0, 4.36, 8.01], "volume_change_per_unit_strain": 1.42, "band_gap_eV": [5.648, 5.638, 5.627, 5.625, 5.643], "charge_0": {"change_in_formation_energy_meV": [-150, -32, 0, -50, -340], "mean_distance_from_Si_to_its_5_nearest_O_Å": [1.781, 1.778, 1.778, 1.78, 1.829]}}, "uniaxial_stress_along_[1 0 0]": {"strain_%": [-1.0, 0.0, 1.0], "stress_GPa": [-3.24, 0.0, 2.98], "volume_change_per_unit_strain": 0.55, "band_gap_eV": [5.607, 5.627, 5.648], "charge_0": {"change_in_formation_energy_meV": [103, 0, -136], "mean_distance_from_Si_to_its_5_nearest_O_Å": [1.778, 1.778, 1.778]}}}, "run_times": ["HSE06 relaxation and search for lower states of the perfect supercell, in the DFT code (144 atoms): 38 s on one H100.", "HSE06 relaxation and search for lower states, in the DFT code, 2 runs (144 atoms): 39 to 41 s each on one H100.", "HSE06 relaxations and searches for lower states under strain of the perfect supercell, in the DFT code, 2 runs (144 atoms): 71 to 140 s each on one H200.", "HSE06 relaxations and searches for lower states under strain of the perfect supercell, in the DFT code (144 atoms): 72 s on one H100.", "HSE06 relaxations and searches for lower states under strain, in the DFT code (144 atoms): 253 s on one H100.", "DD-r²SCAN relaxation and search for lower states of the perfect supercell, in the DFT code (144 atoms): 51 s on one H100.", "DD-r²SCAN relaxation and search for lower states, in the DFT code (144 atoms): 50 s on one H100.", "r²SCAN relaxation and search for lower states of the perfect supercell, in the DFT code (144 atoms): 185 s on 8 vCPUs (AMD EPYC).", "r²SCAN relaxation and search for lower states, in the DFT code (144 atoms): 455 s on 8 vCPUs (Intel Xeon)."]}